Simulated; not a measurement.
{"material": "Pm-3m LaCd(100) on P-43m Cu₃TaS₄(100)", "family": "metals on semiconductors and insulators", "design": {"substrate": "Cu3TaS4", "film": "LaCd", "fit": 1}, "method": "One abrupt interface between two stoichiometric slabs in vacuum, at 0 K, with the film strained to the substrate. Indices are on the axes of each space group's standard setting. Each crystal was relaxed beforehand in r²SCAN+rVV10 in VASP. The learned potential PET-MAD ranked its faces and endings, and with D3 chose the arrangement, and but for magnetic metals and some other magnets set the film's thinning and inner displacements and each slab's far face, which DFT holds as they are. r²SCAN+rVV10 in our DFT code (PAW, 480 eV, dipole correction) relaxed up to 6 Å on each side of the interface, and the same atoms of each slab alone, for up to three pairs of endings. The values are those of the pair with the highest work of separation less the cost of its two cuts, which is the potential's less what the bare slabs gain in DFT. That pair's bare substrate is then looked up in a table, made once beforehand, of the slabs that this library's calculations relaxed for the same cut of that face. The lowest in the same cell and on the same k-mesh is taken, unless one on another mesh, or in a smaller cell that tiles this one, is clearly lower. Any with more paired anions is passed over. The table's slab is run as it stands, in this cell and on this k-mesh, and here it's 0.26 J/m² lower than the search's own. So the work of separation, the substrate's bare levels and the dipole are that slab's. The bare film is the search's own, and may not be its lowest. The field that carries the joined cell's band edges to the interface is still fitted with the search's own slab. Band edges are those of the unstrained bulk crystals in HSE06, plus any spin–orbit shift, lined up by the atoms' potentials in each slab's middle, and followed to the interface along any field there. The spin–orbit shifts of Cu₃TaS₄ are from r²SCAN in VASP.", "check_against_measurements": {"summary": "The barriers were compared with published measurements on 249 pairs, whatever face was measured and with a pair's two barriers related by its measured gap, and were 0.45 eV off for electrons and 0.53 for holes (root mean square), with the largest misses on wide gaps. Their differences between two substrates under one metal beat predicting none, though for electrons only narrowly without the gaps of over 5 eV, but those between two metals on one substrate didn't: they were 0.44 eV off against 0.38, though 70% of those measured at 0.2 eV or more had the right sign. The works were compared with those of 62 pairs, mostly from liquid drops on ceramics or glass and then raised by 28% (the median by which the solid metals' calculated surface energies exceed their liquids' measured surface tensions), and were 0.76 J/m² too high on average, most of all on nitrides, SiC and diamond, and their differences were worse than predicting none (1.04 against 0.54 J/m²). The dipole is unchecked. Where two metals' barriers were calculated to differ by 0.65 eV or more, the measured difference was typically a third of that, so a ranking of metals is the calculation's, and may not hold in real contacts. The 25 electron barriers that were calculated at 0.6 eV or less, with 1.5 eV or more for holes, were 0.5 eV too low on average. About a fifth of the library was added after this comparison: most of its magnets, ordered alloys and semimetals, every crystal of over 24 atoms, and those with Pr, Nd or a noble gas. Eleven electron barriers with those metals, seven of them Cr's, were then 0.77 eV off, or 0.43 without Cr on BN, which was 2.2 eV too low. Three more were stopped unfinished.", "properties": {"electron barrier": {"bar": "missed, with an error in a change of substrate of 0.63 eV, against a bar of 0.40 and 1.31 for predicting no change", "least_change_taken_as_resolved": "0.65 eV"}, "hole barrier": {"bar": "missed, with an error in a change of substrate of 0.80 eV, against a bar of 0.40 and 1.71 for predicting no change", "least_change_taken_as_resolved": "0.8 eV"}}, "failed": {"a barrier's change between two metals on one substrate": "an error of 0.44 eV, against a bar of 0.40 and 0.38 for predicting no change", "work of separation": "an error in a change of 1.04 J/m², against a bar of 0.45 and 0.54 for predicting no change"}}, "known_limit": "Against measurements of liquid metals on crystals with a gap, this method's works of separation did worse than predicting no change. They are those of ideal, clean faces, and can be many times the measured ones, above all on diamond, SiC and nitrides.", "warnings": ["Nothing tests how far the two crystals would react in time, or whether this interface could be grown. Other faces, endings or oxygen contents can give very different values."], "caution": "Some of these results are doubtful; see the notes after them.", "substrate": {"formula": "Cu3TaS4", "space_group": "P-43m", "lattice_lengths_A": [5.448, 5.448, 5.448], "face": "(100)", "cells_in_the_ending": 2, "outer_planes_before_relaxing": "Cu, S₄ at 1.4 Å, Cu₄Ta₂ at 2.7 Å", "on_the_relaxed_bare_face": "each element's outermost atom lies at a depth of 0.0 Å for S, 1.3 Å for Ta and 1.3 Å for Cu", "hse06_gap_eV": 2.85, "r2scan_rvv10_gap_without_spin_orbit_coupling_eV": 2.06, "spin_orbit_coupling_included": true, "bare_ionisation_energy_eV": 6.71, "bare_electron_affinity_eV": 3.87}, "film": {"formula": "LaCd", "space_group": "Pm-3m", "lattice_lengths_A": [3.905, 3.905, 3.905], "face": "(100)", "cells_in_the_ending": 1, "outer_planes_before_relaxing": "La, Cd at 2.0 Å", "on_the_relaxed_bare_face": "each element's outermost atom lies at a depth of 0.0 Å for La and 1.9 Å for Cd", "note": "The lattice lengths are the unstrained crystal's, and the bare levels the strained film's.", "bare_work_function_eV": 2.99}, "fit": "4 cells of LaCd(100) on 2 of Cu₃TaS₄(100), with [001] along [011], in 59.4 Å² and 88 atoms; the film is strained by −1.4% and −1.4% in the plane and +2.4% along its normal", "values": {"electron_barrier_eV": 0.95, "hole_barrier_eV": 1.89, "work_of_separation_J_per_m2": 1.9, "shortest_distance_across_A": 2.58, "interface_dipole_eV": -1.83}, "standard_errors": {}, "definitions": {"electron_barrier_eV": "The substrate's conduction edge less the Fermi level.", "hole_barrier_eV": "The Fermi level less the substrate's valence edge.", "work_of_separation_J_per_m2": "The energy to part the interface into two relaxed slabs, with the film still strained.", "shortest_distance_across_A": "The shortest distance between an atom of the substrate and one of the film.", "interface_dipole_eV": "How far joining raises the film's levels against the substrate's, from where a common vacuum level puts them."}, "search": ["the learned potential PET-MAD, with D3's dispersion, relaxed 32 placings of 2 pairs of endings, and has a work of separation of 2.36 J/m² for this one, against its own bare slabs", "Cu₃TaS₄(100) is made neutral by a partly filled outer plane, and ends, before relaxing and in 2 cells of its face, in Cu, S₄ at 1.4 Å, Cu₄Ta₂ at 2.7 Å", "LaCd ends, before relaxing and in one cell of its face, in La, Cd at 2.0 Å"], "other_endings": ["with LaCd ending in Cd, La at 2.0 Å, the search's own cells rank 1.10 J/m² behind in the same DFT, and that pair was taken no further"], "bonding": "shortest distance across 2.58 Å (Cd–Cu, the film's atom first); contacts within 1.17 times their covalent radii and 0.7 Å of both atoms' shortest: Cd–Cu 1.7 per nm² at 2.58 Å, La–Cu 13.5 per nm² at 2.72–3.53 Å, La–S 23.6 per nm² at 2.94–3.22 Å, La–Ta 3.4 per nm² at 3.42–3.45 Å", "structure": {"cell_A": [[5.448, 5.448, 0.0], [-5.448, 5.448, 0.0], [0.0, 0.0, 44.8]], "symbols": "Cu S S S S Cu Cu Ta Cu Cu Ta S S S S Cu Cu S S S S Cu Cu Ta Cu Cu Ta S S S S Cu Cu S S S S Cu Cu Ta Cu Cu Ta S S S S Cu Cu S S S S Cu Cu Ta Cu Cu Ta S S S S Cu Cd La Cd La Cd La Cd La Cd La Cd La Cd La Cd La Cd La Cd La Cd La Cd La", "substrate_atoms": 64, "positions_from_the_learned_potential_A": [[2.72, 2.73, 6.54], [-1.38, 9.51, 7.7], [1.38, 1.38, 7.7], [-1.34, 4.11, 7.7], [1.34, 6.79, 7.69], [0.0, 8.09, 9.03], [2.64, 5.45, 9.03], [-2.72, 8.17, 9.07], [0.0, 2.8, 9.03], [-2.65, 5.45, 9.03], [-2.72, 2.72, 8.88], [1.39, 4.05, 10.39], [-1.4, 6.84, 10.39], [1.41, 9.48, 10.28], [4.03, 6.86, 10.27], [2.72, 2.72, 11.76], [2.72, 8.17, 11.68], [4.06, 4.06, 13.11], [1.39, 1.39, 13.11], [-1.39, 4.06, 13.11], [1.39, 6.84, 13.11], [-0.0, 8.17, 14.44], [2.72, 5.45, 14.44], [-2.72, 8.17, 14.44], [0.0, 2.72, 14.44], [-2.72, 5.45, 14.44], [-2.72, 2.72, 14.44], [1.39, 4.06, 15.78], [-1.39, 6.84, 15.78], [-4.06, 4.06, 15.78], [-1.39, 1.39, 15.78], [-2.72, 8.17, 17.17], [-2.72, 2.72, 17.17], [4.06, 4.06, 18.56], [1.39, 1.39, 18.56], [-1.39, 4.06, 18.56], [1.39, 6.84, 18.56], [-0.0, 8.17, 19.89], [2.72, 5.45, 19.89], [-2.72, 8.17, 19.89], [0.0, 2.72, 19.89], [-2.72, 5.45, 19.89], [-2.72, 2.72, 19.89], [1.39, 4.06, 21.22], [-1.39, 6.84, 21.22], [-4.06, 4.06, 21.22], [-1.39, 1.39, 21.22], [-2.71, 8.15, 22.57], [2.71, 8.18, 22.66], [-1.38, 9.44, 23.87], [1.38, 1.47, 23.88], [-1.52, 4.15, 24.06], [1.33, 6.92, 24.05], [-0.02, 8.27, 25.28], [2.69, 5.43, 24.97], [2.69, 2.77, 25.28], [0.03, 2.92, 25.1], [-3.0, 5.44, 25.19], [2.75, 8.14, 25.48], [1.3, 4.15, 26.76], [-1.46, 7.01, 26.85], [-4.11, 4.16, 26.84], [-0.98, 1.01, 26.01], [-1.78, 1.8, 27.84], [-1.53, 1.58, 38.26], [1.19, 7.02, 36.39], [-1.53, 1.59, 34.39], [1.19, 7.01, 32.39], [-1.5, 1.6, 30.39], [1.02, 6.99, 28.39], [1.2, 4.3, 38.26], [-1.53, 4.3, 36.39], [1.2, 4.31, 34.39], [-1.5, 4.32, 32.39], [1.29, 4.18, 30.46], [-1.43, 4.46, 28.29], [-4.25, 4.3, 38.26], [3.92, 4.3, 36.39], [-4.25, 4.31, 34.39], [3.95, 4.34, 32.39], [-4.22, 4.31, 30.49], [3.97, 4.27, 28.13], [-1.53, 7.02, 38.26], [1.19, 1.57, 36.39], [-1.53, 7.04, 34.39], [1.16, 1.56, 32.42], [-1.66, 7.12, 30.52], [1.23, 1.48, 28.13]], "relaxed_positions_A": [[2.72, 2.73, 6.54], [-1.38, 9.51, 7.7], [1.38, 1.38, 7.7], [-1.34, 4.11, 7.7], [1.34, 6.79, 7.69], [0.0, 8.09, 9.03], [2.64, 5.45, 9.03], [-2.72, 8.17, 9.07], [0.0, 2.8, 9.03], [-2.65, 5.45, 9.03], [-2.72, 2.72, 8.88], [1.39, 4.05, 10.39], [-1.4, 6.84, 10.39], [1.41, 9.48, 10.28], [4.03, 6.86, 10.27], [2.72, 2.72, 11.76], [2.72, 8.17, 11.68], [4.06, 4.06, 13.11], [1.39, 1.39, 13.11], [-1.39, 4.06, 13.11], [1.39, 6.84, 13.11], [0.0, 8.17, 14.44], [2.72, 5.45, 14.44], [-2.72, 8.17, 14.44], [0.0, 2.72, 14.44], [-2.72, 5.45, 14.44], [-2.72, 2.72, 14.44], [1.39, 4.06, 15.78], [-1.39, 6.84, 15.78], [-4.06, 4.06, 15.78], [-1.39, 1.39, 15.78], [-2.72, 8.17, 17.17], [-2.72, 2.72, 17.17], [4.06, 4.06, 18.56], [1.39, 1.39, 18.56], [-1.39, 4.06, 18.56], [1.39, 6.84, 18.56], [0.0, 8.17, 19.89], [2.72, 5.45, 19.89], [-2.72, 8.17, 19.89], [0.0, 2.72, 19.89], [-2.72, 5.45, 19.89], [-2.72, 2.72, 19.89], [1.39, 4.06, 21.22], [-1.39, 6.84, 21.22], [-4.06, 4.06, 21.22], [-1.39, 1.39, 21.22], [-2.69, 8.16, 22.58], [2.69, 8.2, 22.66], [-1.41, 9.48, 23.91], [1.39, 1.48, 23.88], [-1.52, 4.14, 24.05], [1.33, 6.95, 24.05], [-0.03, 8.27, 25.31], [2.54, 5.42, 25.16], [2.67, 2.77, 25.31], [0.03, 2.98, 25.19], [-2.96, 5.45, 25.22], [2.74, 8.16, 25.51], [1.27, 4.2, 26.78], [-1.43, 6.98, 26.88], [-4.17, 4.2, 26.78], [-0.98, 1.0, 25.92], [-1.74, 1.77, 27.79], [-1.54, 1.56, 38.33], [1.18, 7.01, 36.46], [-1.54, 1.58, 34.46], [1.2, 7.0, 32.37], [-1.44, 1.52, 30.33], [1.07, 6.96, 28.42], [1.19, 4.29, 38.33], [-1.54, 4.29, 36.46], [1.19, 4.3, 34.46], [-1.51, 4.29, 32.36], [1.3, 4.16, 30.47], [-1.44, 4.41, 28.36], [-4.26, 4.29, 38.33], [3.91, 4.29, 36.46], [-4.26, 4.3, 34.46], [3.93, 4.34, 32.41], [-4.28, 4.35, 30.51], [3.94, 4.23, 28.17], [-1.54, 7.01, 38.33], [1.18, 1.56, 36.46], [-1.54, 7.02, 34.46], [1.14, 1.56, 32.44], [-1.66, 7.11, 30.57], [1.26, 1.53, 28.16]], "largest_force_eV_per_A": 0.049}, "notes_on_the_results": {"warnings": ["Cu₃TaS₄'s bare levels, and so the dipole, are those of its partly filled plane, and may be far from a real surface's. So may the line-up, where the crystals hardly bond.", "The joined cell has rearranged, moving an atom of Cu in Cu₃TaS₄ by 1.4 Å, and another search could end elsewhere.", "The crystals have begun to react or mix, and the values include that. These atoms have lost at least half of their shortest bonds to their own crystal, and are bonded to the other: 1 Cu of Cu₃TaS₄ (from S to Cd).", "Alone, the slab of Cu₃TaS₄ has rearranged, moving an atom of Cu by 3.9 Å. Its bare levels are that slab's, and the work is measured against it.", "The method joins the film to the table's slab again only where under 0.5 J/m² of work is left, so this joined cell is the search's own, and may not be the lowest. A lower one would have a higher work, and could have another line-up and dipole.", "The comparison with measurements had each search's own bare slabs and joined cell, so it doesn't test a work that is found this way."]}, "run_times": ["structure search with the learned potential PET-MAD and D3 (88 atoms): 144 s on 16 vCPUs (Intel Xeon).", "r²SCAN+rVV10 potentials and edges of a bulk crystal in our DFT code (8 atoms): 9 s on 16 vCPUs (AMD EPYC).", "HSE06 band edges of a bulk crystal in our DFT code (8 atoms): 15 s on 16 vCPUs (AMD EPYC).", "r²SCAN+rVV10 relaxation of a slab in our DFT code, 2 runs (64 to 88 atoms): 44 to 186 s each on 16 vCPUs (AMD EPYC).", "r²SCAN+rVV10 single point of a slab in our DFT code, 2 runs (64 to 88 atoms): 66 to 330 s each on 16 vCPUs (AMD EPYC, Intel Xeon).", "r²SCAN+rVV10 relaxation of a slab in our DFT code, 3 runs (24 to 88 atoms): 59 to 860 s each on 16 vCPUs (AMD EPYC).", "r²SCAN+rVV10 single point of a slab in our DFT code, 3 runs (24 to 88 atoms): 77 to 1,423 s each on 16 vCPUs (Intel Xeon).", "r²SCAN+rVV10 single point of the table's slab in our DFT code (64 atoms): 142 s on 16 vCPUs (Intel Xeon).", "HSE06 band edges of Cu₃TaS₄, at listed points and over the zone, in our DFT code (8 atoms): 20 s on 16 vCPUs (AMD EPYC)."]}